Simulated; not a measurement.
{"subject": "Diffusion of Ta along the Σ5 (310)[001] symmetric tilt boundary of Cu (fcc)", "series": ["Solutes and the host's own atoms diffusing along the Σ5 (310)[001] symmetric tilt boundary of Cu (fcc), in which the moving element changes", "Diffusion of Ta along grain boundaries of Cu (fcc), in which the boundary changes", "Diffusion of Ta along the Σ5 (310)[001] symmetric tilt boundary of metals, in which the host changes"], "method": "Plane-wave PAW r²SCAN, at a cutoff of 450 eV, with no spin–orbit coupling, zero-point energy, tunnelling or entropy. The periodic cell has 160 sites and one defect, 9.1 Å from its images. Its size is fixed, as are the atoms at its second boundary, 11.6 Å away. The perfect crystal's cell has 108 sites, and meshes that are about as dense. A learned potential proposed the defect's forms and the hops between them, some of several atoms at once, within about 4.5 Å of the boundary. An optimiser of ours then relaxed on r²SCAN's forces the forms that might be lowest, and the forms and saddles of the lowest routes, aiming at 0.03 eV/Å, on 4 k-points and with a Gaussian smearing of 0.25 eV. It passed by those of the host's hops that the potential, corrected by the case's DFT results, put about 0.3 eV or more under their route's top. For some lesser hop it found only a path that stays under the route's top, and no saddle. Hops in which atoms pass from site to site in a ring round the cell were left out. Each relaxed hop was traced from end to end, in steps that move no atom by more than about 1 Å, so a short one may have no points but its ends and its top. No frequencies were calculated. Each energy is a single point on 32 k-points, with a search for lower electronic states, extrapolated from a smearing of 0.15 eV. There the program solves a few k-points and interpolates to the rest, and the search's trials take a coarser mesh. The other methods are such single points on r²SCAN's deciding structures, on 32 k-points, scaled to their own volume of Cu: PBEsol (360 eV, lengths × 0.9964) and RPBE (360 eV, lengths × 1.0269). Lengths, charges and moments are r²SCAN's. A route is a chain of hops that carries Ta on without end, at least partly along the named direction, and its migration barrier is its highest point over that defect's lowest form. A guest and its vacancy or extra atom travel together, within about half the cell's width, so routes on which they part are left out. Each activation energy counts from the lowest state in its own cell, so where the boundary binds the mover it can have a higher one than the crystal and still carry more. An activation energy adds the cost of forming that defect from the lowest state of Ta in the same cell, with the host's atoms taken from or given to the perfect crystal.", "known_errors": "In random cases without a gap, a second search, twice as hard and on another potential, changed the easiest direction's value by 0.03 eV on average (2% of the mean value), and by over 0.1 eV in 4 of 32, and the other direction's by 0.02 eV on average (1% of the mean value), and by over 0.1 eV in 3 of 32. In tests, mostly of metals' grain boundaries, a new search in a cell of about twice the area changed the easiest direction's value by 0.15 eV on average (8% of the mean value), and by over 0.1 eV in 7 of 12, and the other direction's by 0.13 eV on average (6% of the mean value), and by over 0.1 eV in 3 of 11. One ordered boundary or interface at 0 K isn't a real one, which is more disordered and has many routes.", "lab_check": "This sort missed its lab check, of activation energies in metals. Differences between guests in one metal were off by 0.41 eV, or 148% of their measured size. Differences between metals' self-diffusion were off by 0.50 eV, or 54% of their measured size. Most guests' measurements are of the triple product, which includes segregation, and were compared with the route's top over the guest in the perfect crystal. The median of three of our higher-energy boundaries stood for a polycrystal. Each was taken in its easiest direction, though a real polycrystal needs the harder ones too.", "clean_boundary": {"method": "r²SCAN", "crystal": "fcc", "sigma": 5, "disorientation_deg": 36.87, "energy_J_m2": 0.972, "excess_volume_A": 0.33, "work_of_separation_J_m2": 2.82, "roomiest_hole_radius_A": 2.03, "roomiest_hole_radius_in_the_bulk_A": 1.79, "repeat_in_coincidence_cells": 1, "found_by": "A search of 1,189 trials on interatomic potentials, ranked by the learned PET-MAD, varied the grains' slide, the boundary's number of atoms and its repeat, at the crystal's composition. r²SCAN relaxed the lowest candidates, and this is the lowest of those that ended soundly, or the simplest that ties with it."}, "doubts": ["Some of these results are doubtful; see the notes after them."], "in_the_perfect_crystal": [{"defect": "Ta on a site", "searched": {"PET-MAD": {"starts": 5, "forms": 1}, "r²SCAN": {"forms": 1}}, "forms": [{"form": "A", "Ta": {"neighbours_A": {"Cu": [2.59, 2.59, 2.59, 2.59, 2.59, 2.59, 2.59, 2.59, 2.59, 2.59, 2.59, 2.59]}, "next_atom_beyond_those_A": 3.57, "Voronoi_volume_A3": 12.3, "from_the_nearest_Cu_site_A": 0.0, "Bader_charge_e": 1.18, "moment_muB": 0.0}, "over_the_lowest_form_eV": {"r²SCAN": 0.0}}], "lowest_form_over_the_lowest_state_of_Ta_here_eV": {"r²SCAN": 0.0, "PBEsol": 0.0, "RPBE": 0.0}}, {"defect": "Ta in place of Cu, with one Cu vacancy", "searched": {"PET-MAD": {"starts": 20, "forms": 6, "paths": 8}, "r²SCAN": {"forms": 6, "paths": 2}}, "forms": [{"form": "A", "Ta": {"neighbours_A": {"Cu": [2.59, 2.59, 2.59, 2.59, 2.59, 2.59, 2.59, 2.59, 2.6, 2.6, 2.6, 2.6]}, "next_atom_beyond_those_A": 3.57, "Voronoi_volume_A3": 12.3, "from_the_nearest_Cu_site_A": 0.01, "Bader_charge_e": 1.18, "moment_muB": 0.0}, "emptiest_Cu_site_before_it_was_emptied": {"neighbours_A": {"Cu": [2.53, 2.53, 2.53, 2.53, 2.53, 2.53, 2.53, 2.53, 2.53, 2.53, 2.53, 2.53]}, "next_atom_beyond_those_A": 3.58, "Voronoi_volume_A3": 11.4}, "nearest_atom_to_that_site_now_A": 2.48, "Ta_to_that_A": 6.68, "over_the_lowest_form_eV": {"r²SCAN": 0.0}}, {"form": "B", "Ta": {"neighbours_A": {"Cu": [2.55, 2.55, 2.55, 2.55, 2.58, 2.58, 2.64, 2.64, 2.64, 2.64, 2.67]}, "next_atom_beyond_those_A": 3.39, "Voronoi_volume_A3": 13.5, "from_the_nearest_Cu_site_A": 0.16, "Bader_charge_e": 1.19, "moment_muB": 0.0}, "emptiest_Cu_site_before_it_was_emptied": {"neighbours_A": {"Cu": [2.53, 2.53, 2.53, 2.53, 2.53, 2.53, 2.53, 2.53, 2.53, 2.53, 2.53, 2.53]}, "next_atom_beyond_those_A": 3.58, "Voronoi_volume_A3": 11.4}, "nearest_atom_to_that_site_now_A": 2.36, "Ta_to_that_A": 2.36, "over_the_lowest_form_eV": {"r²SCAN": 0.01}}, {"form": "C", "Ta": {"neighbours_A": {"Cu": [2.58, 2.58, 2.58, 2.58, 2.59, 2.59, 2.6, 2.6, 2.6, 2.6, 2.61, 2.62]}, "next_atom_beyond_those_A": 3.55, "Voronoi_volume_A3": 12.3, "from_the_nearest_Cu_site_A": 0.03, "Bader_charge_e": 1.18, "moment_muB": 0.0}, "emptiest_Cu_site_before_it_was_emptied": {"neighbours_A": {"Cu": [2.53, 2.53, 2.53, 2.53, 2.53, 2.53, 2.53, 2.53, 2.53, 2.53, 2.53, 2.53]}, "next_atom_beyond_those_A": 3.58, "Voronoi_volume_A3": 11.4}, "nearest_atom_to_that_site_now_A": 2.41, "Ta_to_that_A": 5.03, "over_the_lowest_form_eV": {"r²SCAN": 0.02}}, {"form": "D", "Ta": {"neighbours_A": {"Cu": [2.58, 2.58, 2.58, 2.59, 2.59, 2.59, 2.59, 2.59, 2.59, 2.59, 2.59, 2.59]}, "next_atom_beyond_those_A": 3.57, "Voronoi_volume_A3": 12.2, "from_the_nearest_Cu_site_A": 0.0, "Bader_charge_e": 1.17, "moment_muB": 0.0}, "emptiest_Cu_site_before_it_was_emptied": {"neighbours_A": {"Cu": [2.53, 2.53, 2.53, 2.53, 2.53, 2.53, 2.53, 2.53, 2.53, 2.53, 2.53, 2.53]}, "next_atom_beyond_those_A": 3.58, "Voronoi_volume_A3": 11.4}, "nearest_atom_to_that_site_now_A": 2.48, "Ta_to_that_A": 3.58, "over_the_lowest_form_eV": {"r²SCAN": 0.06}}], "lowest_form_over_the_lowest_state_of_Ta_here_eV": {"r²SCAN": 1.12, "PBEsol": 1.22, "RPBE": 0.97}, "main_hops": [{"hop": 1, "between_forms": ["B", "B"], "atoms_that_move_A": [["Ta", 2.2]], "Ta_at_the_top": {"neighbours_A": {"Cu": [2.45, 2.45, 2.45, 2.45, 2.75, 2.75, 2.75, 2.75]}, "next_atom_beyond_those_A": 3.27, "Voronoi_volume_A3": 15.1, "Bader_charge_e": 1.21, "moment_muB": 0.0}, "top_over_its_two_ends_eV": {"r²SCAN": [0.76, 0.76]}, "top_over_the_lowest_form_eV": {"r²SCAN": 0.77}}], "lowest_route_in_any_direction": {"hops_in_a_repeat": 5, "repeat_A": 2.53, "highest_hop": 1, "migration_barrier_eV": {"r²SCAN": 0.77, "PBEsol": 0.75, "RPBE": 0.79}}}, {"defect": "Ta as an interstitial, or on a site beside an interstitial Cu atom", "not_calculated": "The learned potential put this defect's forms, and any routes that it found, over 1 eV above another's."}], "at_the_boundary": [{"defect": "Ta on a site", "searched": {"PET-MAD": {"starts": 25, "forms": 9}, "r²SCAN": {"forms": 1}}, "forms": [{"form": "A", "Ta": {"height_A": 0.0, "neighbours_A": {"Cu": [2.66, 2.66, 2.69, 2.69, 2.69, 2.7, 2.82, 2.83, 2.83, 2.83, 2.84, 2.84, 2.87, 2.87]}, "next_atom_beyond_those_A": 3.53, "Voronoi_volume_A3": 14.7, "from_the_nearest_Cu_site_A": 0.03, "Bader_charge_e": 1.29, "moment_muB": 0.0}, "over_the_lowest_form_eV": {"r²SCAN": 0.0}}], "lowest_form_over_the_lowest_state_of_Ta_here_eV": {"r²SCAN": 0.0, "PBEsol": 0.0, "RPBE": 0.0}}, {"defect": "Ta in place of Cu, with one Cu vacancy", "searched": {"PET-MAD": {"starts": 202, "forms": 166, "paths": 239}, "r²SCAN": {"forms": 21, "paths": 18, "further_tops_looked_at": 12}}, "forms": [{"form": "A", "Ta": {"height_A": 0.01, "neighbours_A": {"Cu": [2.65, 2.67, 2.69, 2.69, 2.7, 2.7, 2.81, 2.82, 2.82, 2.82, 2.82, 2.84, 2.87, 2.87]}, "next_atom_beyond_those_A": 3.46, "Voronoi_volume_A3": 14.6, "from_the_nearest_Cu_site_A": 0.03, "Bader_charge_e": 1.3, "moment_muB": 0.0}, "emptiest_Cu_site_before_it_was_emptied": {"height_A": 1.15, "neighbours_A": {"Cu": [2.29, 2.42, 2.44, 2.44, 2.44, 2.51, 2.52, 2.52, 2.65, 2.65]}, "next_atom_beyond_those_A": 3.43, "Voronoi_volume_A3": 11.9}, "nearest_atom_to_that_site_now_A": 1.98, "Ta_to_that_A": 4.61, "over_the_lowest_form_eV": {"r²SCAN": 0.0}}, {"form": "B", "Ta": {"height_A": 1.07, "neighbours_A": {"Cu": [2.56, 2.57, 2.6, 2.65, 2.67, 2.68, 2.7, 2.79, 2.81, 2.88, 2.95, 2.96, 3.12, 3.19, 3.32]}, "next_atom_beyond_those_A": 3.87, "Voronoi_volume_A3": 14.6, "from_the_nearest_Cu_site_A": 0.6, "Bader_charge_e": 1.25, "moment_muB": 0.0}, "emptiest_Cu_site_before_it_was_emptied": {"height_A": 0.0, "neighbours_A": {"Cu": [2.41, 2.41, 2.43, 2.43, 2.43, 2.43, 2.51, 2.51, 2.56, 2.56]}, "next_atom_beyond_those_A": 3.46, "Voronoi_volume_A3": 11.4}, "nearest_atom_to_that_site_now_A": 2.0, "Ta_to_that_A": 2.0, "over_the_lowest_form_eV": {"r²SCAN": 0.54}}, {"form": "C", "Ta": {"height_A": 1.8, "neighbours_A": {"Cu": [2.54, 2.54, 2.54, 2.65, 2.65, 2.66, 2.69, 2.7, 2.7, 2.7, 2.82]}, "next_atom_beyond_those_A": 3.38, "Voronoi_volume_A3": 14.2, "from_the_nearest_Cu_site_A": 0.31, "Bader_charge_e": 1.18, "moment_muB": 0.0}, "emptiest_Cu_site_before_it_was_emptied": {"height_A": 0.0, "neighbours_A": {"Cu": [2.41, 2.41, 2.43, 2.43, 2.43, 2.43, 2.51, 2.51, 2.56, 2.56]}, "next_atom_beyond_those_A": 3.46, "Voronoi_volume_A3": 11.4}, "nearest_atom_to_that_site_now_A": 2.11, "Ta_to_that_A": 2.11, "over_the_lowest_form_eV": {"r²SCAN": 0.79}}, {"form": "D", "Ta": {"height_A": 1.74, "neighbours_A": {"Cu": [2.56, 2.59, 2.59, 2.68, 2.71, 2.72, 2.72, 2.75, 2.78, 2.79, 2.85, 2.96, 3.12]}, "next_atom_beyond_those_A": 3.29, "Voronoi_volume_A3": 14.5, "from_the_nearest_Cu_site_A": 0.61, "Bader_charge_e": 1.24, "moment_muB": 0.0}, "emptiest_Cu_site_before_it_was_emptied": {"height_A": 1.15, "neighbours_A": {"Cu": [2.29, 2.42, 2.44, 2.44, 2.44, 2.51, 2.52, 2.52, 2.65, 2.65]}, "next_atom_beyond_those_A": 3.43, "Voronoi_volume_A3": 11.9}, "nearest_atom_to_that_site_now_A": 1.96, "Ta_to_that_A": 4.16, "host_atoms_well_off_their_sites": 1, "over_the_lowest_form_eV": {"r²SCAN": 1.06}}, {"form": "E", "Ta": {"height_A": 1.79, "neighbours_A": {"Cu": [2.59, 2.68, 2.74, 2.77, 2.77, 2.77, 2.79, 2.81, 2.84, 2.88, 2.9, 2.98, 3.25]}, "next_atom_beyond_those_A": 3.64, "Voronoi_volume_A3": 16.2, "from_the_nearest_Cu_site_A": 1.38, "Bader_charge_e": 1.22, "moment_muB": 0.0}, "emptiest_Cu_site_before_it_was_emptied": {"height_A": 2.71, "neighbours_A": {"Cu": [2.44, 2.44, 2.5, 2.51, 2.51, 2.52, 2.52, 2.54, 2.56, 2.56, 2.56, 2.89]}, "next_atom_beyond_those_A": 3.55, "Voronoi_volume_A3": 11.6}, "nearest_atom_to_that_site_now_A": 1.51, "Ta_to_that_A": 1.51, "host_atoms_well_off_their_sites": 1, "over_the_lowest_form_eV": {"r²SCAN": 1.32}}], "main_hops": [{"hop": 1, "between_forms": ["C", "one that isn't listed"], "atoms_that_move_A": [["Cu", 2.37]], "Cu_at_the_top": {"height_A": 0.33, "neighbours_A": {"Cu": [2.34, 2.37, 2.49, 2.57, 2.61, 2.66, 2.87, 2.99, 3.02], "Ta": [2.47]}, "next_atom_beyond_those_A": 3.35, "Voronoi_volume_A3": 14.5, "Bader_charge_e": -0.12, "moment_muB": 0.0}, "top_over_the_lowest_form_eV": {"r²SCAN": 1.35}}, {"hop": 2, "between_forms": ["E", "one that isn't listed"], "atoms_that_move_A": [["Cu", 1.4], ["Ta", 1.24]], "Ta_at_the_top": {"height_A": 1.98, "neighbours_A": {"Cu": [2.58, 2.6, 2.63, 2.64, 2.69, 2.74, 2.78, 2.78, 2.83, 2.9, 2.9]}, "next_atom_beyond_those_A": 3.33, "Voronoi_volume_A3": 15.7, "Bader_charge_e": 1.23, "moment_muB": 0.0}, "top_over_the_lowest_form_eV": {"r²SCAN": 1.35}}, {"hop": 3, "between_forms": ["one that isn't listed", "one that isn't listed"], "atoms_that_move_A": [["Ta", 2.1]], "Ta_at_the_top": {"height_A": 1.26, "neighbours_A": {"Cu": [2.57, 2.58, 2.61, 2.61, 2.69, 2.7, 2.87, 2.91, 2.96, 2.99, 3.01, 3.02, 3.04, 3.2]}, "next_atom_beyond_those_A": 3.47, "Voronoi_volume_A3": 15.6, "Bader_charge_e": 1.25, "moment_muB": 0.0}, "top_over_the_lowest_form_eV": {"r²SCAN": 1.37}}, {"hop": 4, "between_forms": ["D", "E"], "atoms_that_move_A": [["Cu", 2.17], ["Ta", 1.1]], "Ta_at_the_top": {"height_A": 1.71, "neighbours_A": {"Cu": [2.62, 2.67, 2.69, 2.7, 2.75, 2.79, 2.81, 2.83, 2.88, 2.95, 3.01, 3.05, 3.22]}, "next_atom_beyond_those_A": 3.32, "Voronoi_volume_A3": 16.2, "Bader_charge_e": 1.23, "moment_muB": -0.0}, "top_over_its_two_ends_eV": {"r²SCAN": [0.34, 0.09]}, "top_over_the_lowest_form_eV": {"r²SCAN": 1.4}}, {"hop": 5, "between_forms": ["B", "C"], "atoms_that_move_A": [["Cu", 2.86], ["Cu", 2.61], ["Ta", 2.49], ["Cu", 2.27]], "Ta_at_the_top": {"height_A": 1.32, "neighbours_A": {"Cu": [2.54, 2.55, 2.56, 2.61, 2.64, 2.64, 2.68, 2.76, 2.83, 2.83]}, "next_atom_beyond_those_A": 3.24, "Voronoi_volume_A3": 14.9, "Bader_charge_e": 1.21, "moment_muB": 0.0}, "top_over_its_two_ends_eV": {"r²SCAN": [0.88, 0.64]}, "top_over_the_lowest_form_eV": {"r²SCAN": 1.43}}], "lowest_route_along_[001]": {"hops_in_a_repeat": 16, "repeat_A": {"[001]": 3.57, "[1-30]": 0.0}, "highest_hop": 4, "migration_barrier_eV": {"r²SCAN": 1.4, "PBEsol": 1.41, "RPBE": 1.3}}, "lowest_route_along_[1-30]": {"hops_in_a_repeat": 14, "repeat_A": {"[001]": 3.58, "[1-30]": 5.65}, "highest_hop": 5, "migration_barrier_eV": {"r²SCAN": 1.43, "PBEsol": 1.41, "RPBE": 1.3}}}, {"defect": "Ta as an interstitial, or on a site beside an interstitial Cu atom", "searched": {"PET-MAD": {"starts": 132, "forms": 45, "paths": 676}, "r²SCAN": {"forms": 18, "paths": 13, "further_tops_looked_at": 19}}, "forms": [{"form": "A", "Ta": {"height_A": 0.0, "neighbours_A": {"Cu": [2.67, 2.67, 2.69, 2.7, 2.7, 2.71, 2.83, 2.85, 2.85, 2.86, 2.87, 2.87, 2.88, 2.88]}, "next_atom_beyond_those_A": 3.46, "Voronoi_volume_A3": 14.8, "from_the_nearest_Cu_site_A": 0.04, "Bader_charge_e": 1.3, "moment_muB": 0.0}, "Cu_atom_farthest_off_a_site": {"height_A": 0.02, "neighbours_A": {"Cu": [2.3, 2.3, 2.31, 2.36, 2.36, 2.36, 2.37, 2.52, 2.52, 2.74, 2.8]}, "next_atom_beyond_those_A": 3.77, "Voronoi_volume_A3": 10.3, "from_the_nearest_Cu_site_A": 1.92}, "Ta_to_that_A": 3.77, "host_atoms_well_off_their_sites": 1, "over_the_lowest_form_eV": {"r²SCAN": 0.0}}, {"form": "B", "Ta": {"height_A": 0.0, "neighbours_A": {"Cu": [2.62, 2.64, 2.65, 2.66, 2.68, 2.69, 2.81, 2.81, 2.82, 2.83, 2.83, 2.84, 2.94, 2.95]}, "next_atom_beyond_those_A": 3.5, "Voronoi_volume_A3": 14.5, "from_the_nearest_Cu_site_A": 0.04, "Bader_charge_e": 1.28, "moment_muB": 0.0}, "Cu_atom_farthest_off_a_site": {"height_A": 0.01, "neighbours_A": {"Cu": [2.3, 2.31, 2.32, 2.32, 2.32, 2.33, 2.33, 2.45, 2.56, 2.78, 2.81]}, "next_atom_beyond_those_A": 3.74, "Voronoi_volume_A3": 10.1, "from_the_nearest_Cu_site_A": 1.95}, "Ta_to_that_A": 4.15, "host_atoms_well_off_their_sites": 1, "over_the_lowest_form_eV": {"r²SCAN": 0.08}}, {"form": "C", "Ta": {"height_A": 1.17, "neighbours_A": {"Cu": [2.6, 2.63, 2.63, 2.65, 2.7, 2.72, 2.75, 2.8, 2.8, 2.82, 2.9, 2.94, 3.0, 3.14, 3.22]}, "next_atom_beyond_those_A": 3.5, "Voronoi_volume_A3": 14.6, "from_the_nearest_Cu_site_A": 0.55, "Bader_charge_e": 1.28, "moment_muB": 0.0}, "Cu_atom_farthest_off_a_site": {"height_A": 1.68, "neighbours_A": {"Cu": [2.32, 2.38, 2.38, 2.39, 2.43, 2.46, 2.55, 2.61, 2.67, 2.68, 2.99]}, "next_atom_beyond_those_A": 3.38, "Voronoi_volume_A3": 11.7, "from_the_nearest_Cu_site_A": 1.36}, "Ta_to_that_A": 4.4, "host_atoms_well_off_their_sites": 4, "over_the_lowest_form_eV": {"r²SCAN": 0.65}}, {"form": "D", "Ta": {"height_A": 1.07, "neighbours_A": {"Cu": [2.47, 2.48, 2.51, 2.53, 2.54, 2.61, 2.65, 2.66, 2.66, 2.87, 2.95, 3.03]}, "next_atom_beyond_those_A": 3.42, "Voronoi_volume_A3": 13.3, "from_the_nearest_Cu_site_A": 0.37, "Bader_charge_e": 1.19, "moment_muB": 0.0}, "Cu_atom_farthest_off_a_site": {"height_A": 0.12, "neighbours_A": {"Cu": [2.29, 2.32, 2.33, 2.34, 2.34, 2.35, 2.5, 2.56, 2.71, 2.94], "Ta": [2.51]}, "next_atom_beyond_those_A": 3.74, "Voronoi_volume_A3": 10.6, "from_the_nearest_Cu_site_A": 1.95}, "Ta_to_that_A": 2.51, "host_atoms_well_off_their_sites": 1, "over_the_lowest_form_eV": {"r²SCAN": 1.23}}, {"form": "E", "Ta": {"height_A": 0.74, "neighbours_A": {"Cu": [2.45, 2.47, 2.53, 2.63, 2.64, 2.67, 2.67, 2.7, 2.7, 2.76, 2.94, 2.95, 3.04, 3.04]}, "next_atom_beyond_those_A": 3.73, "Voronoi_volume_A3": 13.2, "from_the_nearest_Cu_site_A": 1.67, "Bader_charge_e": 1.21, "moment_muB": 0.0}, "host_atoms_well_off_their_sites": 3, "over_the_lowest_form_eV": {"r²SCAN": 1.4}}, {"form": "F", "Ta": {"height_A": 0.05, "neighbours_A": {"Cu": [2.5, 2.52, 2.53, 2.55, 2.57, 2.59, 2.59, 2.59, 2.62, 2.62]}, "next_atom_beyond_those_A": 3.27, "Voronoi_volume_A3": 13.0, "from_the_nearest_Cu_site_A": 0.16, "Bader_charge_e": 1.12, "moment_muB": 0.0}, "Cu_atom_farthest_off_a_site": {"height_A": 0.07, "neighbours_A": {"Cu": [2.28, 2.29, 2.31, 2.35, 2.36, 2.37, 2.37, 2.48, 2.58, 2.71, 2.9]}, "next_atom_beyond_those_A": 3.69, "Voronoi_volume_A3": 10.3, "from_the_nearest_Cu_site_A": 1.96}, "Ta_to_that_A": 4.17, "host_atoms_well_off_their_sites": 1, "over_the_lowest_form_eV": {"r²SCAN": 1.5}}], "main_hops": [{"hop": 1, "between_forms": ["one that isn't listed", "D"], "atoms_that_move_A": [["Cu", 1.35], ["Cu", 1.27], ["Cu", 1.16], ["Cu", 0.87]], "Cu_at_the_top": {"height_A": 2.25, "neighbours_A": {"Cu": [2.3, 2.35, 2.36, 2.41, 2.42, 2.48, 2.5, 2.51, 2.75, 2.78]}, "next_atom_beyond_those_A": 3.04, "Voronoi_volume_A3": 11.5, "Bader_charge_e": -0.04, "moment_muB": 0.0}, "top_over_the_lowest_form_eV": {"r²SCAN": 1.48}}, {"hop": 2, "between_forms": ["D", "E"], "atoms_that_move_A": [["Ta", 1.57], ["Cu", 1.37], ["Cu", 1.16]], "Ta_at_the_top": {"height_A": 0.7, "neighbours_A": {"Cu": [2.46, 2.46, 2.47, 2.53, 2.57, 2.61, 2.64, 2.76, 2.77, 2.89, 2.92, 3.06]}, "next_atom_beyond_those_A": 3.51, "Voronoi_volume_A3": 13.3, "Bader_charge_e": 1.17, "moment_muB": 0.0}, "top_over_its_two_ends_eV": {"r²SCAN": [0.3, 0.13]}, "top_over_the_lowest_form_eV": {"r²SCAN": 1.53}}, {"hop": 3, "between_forms": ["one that isn't listed", "one that isn't listed"], "atoms_that_move_A": [["Cu", 2.56]], "Cu_at_the_top": {"height_A": 0.26, "neighbours_A": {"Cu": [2.19, 2.28, 2.29, 2.31]}, "next_atom_beyond_those_A": 2.68, "Voronoi_volume_A3": 12.9, "Bader_charge_e": -0.05, "moment_muB": -0.0}, "top_over_the_lowest_form_eV": {"r²SCAN": 1.99}}, {"hop": 4, "between_forms": ["F", "C"], "atoms_that_move_A": [["Cu", 2.3], ["Ta", 2.27], ["Cu", 2.25], ["Cu", 2.17], ["Cu", 1.78], ["Cu", 1.38], ["Cu", 1.35], ["Cu", 1.22]], "Ta_at_the_top": {"height_A": 0.28, "neighbours_A": {"Cu": [2.44, 2.51, 2.52, 2.54, 2.62, 2.62, 2.66, 2.73, 2.78, 2.83, 3.0, 3.05]}, "next_atom_beyond_those_A": 3.26, "Voronoi_volume_A3": 13.8, "Bader_charge_e": 1.22, "moment_muB": 0.0}, "top_over_its_two_ends_eV": {"r²SCAN": [0.51, 1.36]}, "top_over_the_lowest_form_eV": {"r²SCAN": 2.01}}], "lowest_route_along_[001]": {"hops_in_a_repeat": 4, "repeat_A": {"[001]": 3.58, "[1-30]": 0.0}, "highest_hop": 2, "migration_barrier_eV": {"r²SCAN": 1.53, "PBEsol": 1.52, "RPBE": 1.23}}, "lowest_route_along_[1-30]": {"hops_in_a_repeat": 9, "repeat_A": {"[001]": 3.58, "[1-30]": 5.65}, "highest_hop": 4, "migration_barrier_eV": {"r²SCAN": 2.01, "PBEsol": 2.05, "RPBE": 1.7}}}], "result": {"in the perfect crystal": {"carried_in_r²SCAN_by": "Ta in place of Cu, with one Cu vacancy", "activation_energy_eV": {"r²SCAN": 1.89, "PBEsol": 1.97, "RPBE": 1.76}}, "along [001]": {"carried_in_r²SCAN_by": "Ta as an interstitial, or on a site beside an interstitial Cu atom", "activation_energy_eV": {"r²SCAN": 1.85, "PBEsol": 1.84, "RPBE": 1.54}}, "along [1-30]": {"carried_in_r²SCAN_by": "Ta in place of Cu, with one Cu vacancy", "activation_energy_eV": {"r²SCAN": 2.14, "PBEsol": 2.18, "RPBE": 1.9}}, "segregation_energy_eV_negative_if_bound": {"r²SCAN": -1.1, "PBEsol": -1.1, "RPBE": -0.82}, "easiest_top_over_the_lowest_state_in_the_perfect_crystal_eV": {"r²SCAN": 0.76, "PBEsol": 0.74, "RPBE": 0.72}, "easiest_direction_less_the_perfect_crystal_eV": {"r²SCAN": -0.03, "PBEsol": -0.13, "RPBE": -0.22}, "agreement": "In PBEsol and RPBE the activation energy is lower along the boundary. In r²SCAN the difference is within 0.05 eV of zero. They span 0.19 eV, or 86% of the largest.", "with_the_segregation_energy_counted": {"about": "That difference plus the segregation energy is the change in the activation energy of the flux of Ta, while it's dilute and in equilibrium with the perfect crystal. A strongly bound one soon fills its sites, and then gains less.", "easiest_direction_less_the_perfect_crystal_eV": {"r²SCAN": -1.13, "PBEsol": -1.23, "RPBE": -1.04}, "agreement": "The methods agree on the sign. In r²SCAN, PBEsol and RPBE that flux has a lower activation energy along the boundary. They span 0.19 eV, or 15% of the largest."}, "log10_rates": {"about": "The common logarithm of (kT/h) exp(−E/kT), per second, with that activation energy as E. The prefactor is assumed, and entropies and correlation are left out, so it may be off by a few powers of ten.", "at_100_C": {"easiest direction": {"r²SCAN": -12.1, "PBEsol": -12.0, "RPBE": -7.9, "spread": 4.2}, "perfect crystal": {"r²SCAN": -12.6, "PBEsol": -13.7, "RPBE": -10.9, "spread": 2.8}}, "at_400_C": {"easiest direction": {"r²SCAN": -0.7, "PBEsol": -0.6, "RPBE": 1.6, "spread": 2.3}, "perfect crystal": {"r²SCAN": -1.0, "PBEsol": -1.6, "RPBE": -0.0, "spread": 1.6}}}}, "structures": {"of": "Ta as an interstitial, or on a site beside an interstitial Cu atom, at the boundary, relaxed in r²SCAN", "cell_A": [[7.1513, 5.6536, 0.0], [-7.1513, 5.6536, 0.0], [0.0, 0.0, 23.2678]], "boundary_at_z_A": 11.63, "symbols": "Cu Cu Cu Cu Cu Cu Cu Cu Cu Cu Cu Cu Cu Cu Cu Cu Cu Cu Cu Cu Cu Cu Cu Cu Cu Cu Cu Cu Cu Cu Cu Cu Cu Cu Cu Cu Cu Cu Cu Cu Cu Cu Cu Cu Cu Cu Cu Cu Cu Cu Cu Cu Cu Cu Cu Cu Cu Cu Cu Cu Cu Cu Cu Cu Cu Cu Cu Cu Cu Cu Cu Cu Cu Cu Cu Cu Cu Cu Cu Cu Cu Cu Cu Cu Cu Cu Cu Cu Cu Cu Cu Cu Cu Cu Cu Cu Cu Cu Cu Cu Cu Cu Cu Cu Cu Cu Cu Cu Cu Cu Cu Cu Cu Cu Cu Cu Cu Cu Cu Cu Cu Cu Cu Cu Cu Cu Cu Cu Cu Cu Cu Cu Cu Cu Cu Cu Cu Cu Cu Cu Cu Cu Cu Cu Cu Cu Cu Cu Cu Cu Cu Cu Cu Cu Cu Cu Cu Cu Cu Cu Ta", "lowest_form_A": [[-0.89, 10.37, 0.0], [-2.68, 6.55, 0.0], [-2.68, 8.78, 1.15], [-0.89, 7.06, 1.56], [-0.89, 7.06, 21.7], [-2.68, 8.78, 22.12], [2.68, 4.71, 0.0], [0.89, 0.9, 0.0], [0.89, 3.13, 1.15], [2.68, 1.4, 1.56], [2.68, 1.4, 21.7], [0.89, 3.13, 22.12], [2.68, 10.37, 0.0], [0.89, 6.55, 0.0], [0.89, 8.78, 1.15], [2.68, 7.06, 1.56], [2.68, 7.06, 21.7], [0.89, 8.78, 22.12], [6.26, 10.37, 0.0], [4.47, 6.55, 0.0], [4.47, 8.78, 1.15], [6.26, 7.06, 1.56], [6.26, 7.06, 21.7], [4.47, 8.78, 22.12], [-2.68, 11.01, 2.09], [-0.89, 9.35, 2.7], [-2.68, 7.6, 3.28], [-0.89, 5.92, 3.81], [-2.68, 9.89, 4.37], [-0.88, 8.18, 4.96], [-2.67, 6.48, 5.52], [-0.89, 10.44, 6.06], [-2.68, 8.75, 6.61], [-0.86, 7.04, 7.23], [-2.69, 11.0, 7.75], [-0.9, 9.32, 8.31], [-2.7, 7.58, 8.8], [-0.88, 5.89, 9.5], [-2.66, 9.91, 9.98], [-1.09, 8.08, 10.45], [-2.79, 6.5, 11.63], [-0.88, 10.3, 11.63], [-1.11, 8.1, 12.81], [-2.66, 9.93, 13.28], [-0.88, 5.9, 13.75], [-2.7, 7.59, 14.47], [-0.9, 9.34, 14.96], [-2.69, 11.01, 15.52], [-0.86, 7.05, 16.03], [-2.68, 8.76, 16.65], [-0.89, 10.45, 17.2], [-2.67, 6.5, 17.74], [-0.88, 8.19, 18.31], [-2.68, 9.9, 18.9], [-0.89, 5.93, 19.45], [-2.68, 7.61, 19.98], [-0.89, 9.35, 20.57], [-2.68, 11.01, 21.18], [0.89, 5.36, 2.09], [2.68, 3.7, 2.69], [0.89, 1.95, 3.27], [2.69, 0.27, 3.81], [0.89, 4.23, 4.36], [2.68, 2.54, 4.94], [0.9, 0.83, 5.49], [2.67, 4.79, 6.06], [0.9, 3.09, 6.63], [2.67, 1.39, 7.19], [0.9, 5.35, 7.8], [2.68, 3.66, 8.3], [0.9, 1.92, 8.94], [2.71, 0.3, 9.51], [0.9, 4.15, 10.11], [2.78, 2.52, 10.47], [0.9, -1.25, 13.37], [2.79, 4.7, 11.63], [2.78, 2.54, 12.8], [0.9, 4.18, 13.14], [2.71, 0.31, 13.75], [0.9, 1.94, 14.32], [2.67, 3.68, 14.96], [0.9, 5.36, 15.45], [2.66, 1.4, 16.08], [0.9, 3.1, 16.63], [2.66, 4.8, 17.2], [0.9, 0.84, 17.78], [2.68, 2.54, 18.32], [0.9, 4.24, 18.9], [2.69, 0.28, 19.45], [0.9, 1.96, 19.99], [2.68, 3.7, 20.58], [0.9, 5.36, 21.18], [0.89, 11.01, 2.09], [2.68, 9.35, 2.7], [0.89, 7.6, 3.28], [2.68, 5.92, 3.81], [0.89, 9.88, 4.38], [2.68, 8.18, 4.96], [0.9, 6.48, 5.52], [2.68, 10.44, 6.06], [0.9, 8.74, 6.66], [2.66, 7.04, 7.23], [0.9, 11.03, 7.72], [2.69, 9.32, 8.31], [0.9, 7.6, 9.01], [2.68, 5.88, 9.5], [0.9, 10.02, 9.9], [2.88, 8.08, 10.45], [0.9, 6.22, 11.56], [2.68, 10.29, 11.63], [2.91, 8.09, 12.81], [0.9, 8.52, 11.66], [2.68, 5.9, 13.76], [0.9, 7.62, 14.24], [2.69, 9.34, 14.95], [0.9, 11.05, 15.55], [2.65, 7.05, 16.03], [0.9, 8.75, 16.6], [2.69, 10.45, 17.2], [0.9, 6.49, 17.74], [2.68, 8.19, 18.31], [0.9, 9.89, 18.89], [2.68, 5.93, 19.45], [0.9, 7.61, 19.99], [2.68, 9.35, 20.57], [0.9, 11.01, 21.17], [4.47, 11.01, 2.09], [6.26, 9.35, 2.69], [4.47, 7.6, 3.28], [6.25, 5.93, 3.81], [4.47, 9.89, 4.37], [6.26, 8.19, 4.94], [4.46, 6.48, 5.52], [6.28, 10.44, 6.06], [4.47, 8.75, 6.61], [6.28, 7.04, 7.19], [4.48, 11.0, 7.74], [6.27, 9.32, 8.31], [4.5, 7.58, 8.8], [6.24, 5.95, 9.51], [4.45, 9.91, 9.98], [6.17, 8.17, 10.47], [4.58, 6.5, 11.63], [6.16, 10.35, 11.63], [6.17, 8.19, 12.8], [4.46, 9.93, 13.28], [6.23, 5.97, 13.76], [4.5, 7.59, 14.47], [6.28, 9.33, 14.96], [4.49, 11.01, 15.52], [6.28, 7.06, 16.08], [4.48, 8.76, 16.65], [6.28, 10.46, 17.2], [4.46, 6.49, 17.74], [6.26, 8.2, 18.32], [4.47, 9.9, 18.9], [6.25, 5.93, 19.45], [4.47, 7.61, 19.98], [6.26, 9.35, 20.58], [4.47, 11.01, 21.18], [0.9, 0.98, 11.63]], "top_of_the_easiest_route_A": [[-0.89, 10.37, 0.0], [-2.68, 6.55, 0.0], [-2.68, 8.78, 1.15], [-0.89, 7.06, 1.56], [-0.89, 7.06, 21.7], [-2.68, 8.78, 22.12], [2.68, 4.71, 0.0], [0.89, 0.9, 0.0], [0.89, 3.13, 1.15], [2.68, 1.4, 1.56], [2.68, 1.4, 21.7], [0.89, 3.13, 22.12], [2.68, 10.37, 0.0], [0.89, 6.55, 0.0], [0.89, 8.78, 1.15], [2.68, 7.06, 1.56], [2.68, 7.06, 21.7], [0.89, 8.78, 22.12], [6.26, 10.37, 0.0], [4.47, 6.55, 0.0], [4.47, 8.78, 1.15], [6.26, 7.06, 1.56], [6.26, 7.06, 21.7], [4.47, 8.78, 22.12], [-2.68, 11.02, 2.09], [-0.9, 9.36, 2.7], [-2.69, 7.63, 3.28], [-0.92, 5.97, 3.81], [-2.68, 9.93, 4.38], [-0.91, 8.23, 4.97], [-2.71, 6.54, 5.54], [-0.87, 10.5, 6.06], [-2.71, 8.82, 6.67], [-0.96, 7.12, 7.26], [-2.66, 11.1, 7.68], [-0.86, 9.41, 8.32], [-2.79, 7.78, 8.96], [-1.14, 6.08, 9.58], [-2.63, 10.18, 9.87], [-0.77, 8.24, 10.46], [-2.61, 6.23, 11.95], [-1.01, 10.33, 11.66], [-0.97, 8.05, 12.8], [-2.74, 9.82, 13.34], [-0.85, 5.81, 13.8], [-2.62, 7.46, 14.47], [-0.9, 9.22, 14.98], [-2.67, 10.94, 15.56], [-0.86, 6.96, 16.1], [-2.66, 8.68, 16.68], [-0.88, 10.38, 17.23], [-2.67, 6.42, 17.76], [-0.88, 8.13, 18.34], [-2.67, 9.84, 18.92], [-0.89, 5.89, 19.46], [-2.68, 7.57, 20.0], [-0.89, 9.33, 20.58], [-2.67, 11.0, 21.18], [0.89, 5.37, 2.09], [2.68, 3.72, 2.69], [0.89, 1.98, 3.28], [2.67, 0.3, 3.82], [0.89, 4.29, 4.36], [2.68, 2.59, 4.95], [0.9, 0.89, 5.53], [2.69, 4.86, 6.06], [0.88, 3.21, 6.58], [2.68, 1.48, 7.22], [0.88, 5.48, 7.66], [2.59, 3.77, 8.42], [0.83, 2.03, 8.69], [2.61, 0.51, 9.71], [0.86, 4.89, 9.94], [4.14, 2.8, 11.32], [0.88, 0.56, 12.04], [2.75, 4.95, 11.58], [2.68, 2.28, 13.06], [1.02, 4.17, 13.26], [2.72, 0.06, 13.86], [0.88, 1.81, 14.49], [2.69, 3.61, 15.07], [0.91, 5.28, 15.54], [2.7, 1.3, 16.08], [0.9, 3.02, 16.68], [2.69, 4.74, 17.26], [0.91, 0.76, 17.76], [2.69, 2.48, 18.33], [0.9, 4.19, 18.92], [2.69, 0.23, 19.45], [0.9, 1.92, 20.0], [2.68, 3.67, 20.58], [0.9, 5.35, 21.19], [0.89, 11.02, 2.09], [2.68, 9.37, 2.68], [0.88, 7.63, 3.27], [2.68, 5.96, 3.8], [0.89, 9.92, 4.37], [2.68, 8.25, 4.93], [0.87, 6.56, 5.49], [2.67, 10.5, 6.08], [0.89, 8.8, 6.65], [2.69, 7.14, 7.15], [0.92, 11.06, 7.79], [2.68, 9.4, 8.36], [0.91, 7.62, 8.9], [2.79, 6.08, 9.38], [0.92, 9.96, 10.09], [2.7, 8.17, 10.5], [0.87, 6.65, 11.8], [2.69, 10.28, 11.7], [2.72, 8.05, 12.82], [0.86, 9.68, 13.24], [2.71, 5.88, 13.84], [0.89, 7.48, 14.38], [2.71, 9.19, 14.97], [0.9, 10.88, 15.52], [2.7, 6.97, 16.09], [0.91, 8.66, 16.65], [2.7, 10.37, 17.2], [0.91, 6.42, 17.79], [2.69, 8.13, 18.33], [0.91, 9.84, 18.9], [2.69, 5.89, 19.48], [0.9, 7.58, 20.0], [2.68, 9.33, 20.58], [0.9, 11.0, 21.18], [4.46, 11.02, 2.08], [6.26, 9.38, 2.68], [4.47, 7.64, 3.26], [6.27, 5.96, 3.81], [4.45, 9.94, 4.36], [6.25, 8.26, 4.93], [4.47, 6.55, 5.47], [6.22, 10.54, 6.06], [4.46, 8.85, 6.62], [6.23, 7.12, 7.15], [4.39, 11.11, 7.82], [6.26, 9.49, 8.33], [4.49, 7.69, 8.83], [6.36, 6.03, 9.54], [4.42, 9.96, 10.08], [6.17, 8.23, 10.42], [4.57, 6.68, 11.68], [6.4, 10.3, 11.65], [6.46, 8.04, 12.75], [4.56, 9.7, 13.2], [6.25, 5.8, 13.82], [4.54, 7.5, 14.36], [6.31, 9.22, 14.95], [4.51, 10.88, 15.51], [6.26, 6.96, 16.1], [4.5, 8.66, 16.64], [6.27, 10.37, 17.22], [4.48, 6.43, 17.79], [6.26, 8.13, 18.34], [4.48, 9.84, 18.9], [6.27, 5.89, 19.47], [4.47, 7.58, 20.0], [6.26, 9.33, 20.58], [4.47, 11.0, 21.18], [1.52, 2.74, 10.94]]}, "notes_on_the_results": {"doubts": ["For Ta in place of Cu, with one Cu vacancy, at the boundary: in this narrow cell it can travel through its periodic image, by a closed row of displaced atoms or by leaving a part of itself behind, which is no lone defect's route. Such forms, and the hops whose proposed paths do so, were set aside. ", "For Ta in place of Cu, with one Cu vacancy, at the boundary: its highest hop along [1-30] moves 4 atoms at once, by 10.2 Å in all, in a cell only 9.1 Å wide, so its barrier may depend on that width.", "For Ta as an interstitial, or on a site beside an interstitial Cu atom, at the boundary: in this narrow cell it can travel through its periodic image, by a closed row of displaced atoms or by leaving a part of itself behind, which is no lone defect's route. Such forms, and the hops whose proposed paths do so, were set aside. ", "For Ta as an interstitial, or on a site beside an interstitial Cu atom, at the boundary: its highest hop along [1-30] moves 8 atoms at once, by 14.7 Å in all, in a cell only 9.1 Å wide, so its barrier may depend on that width."]}, "run_times": ["search for forms and paths on the learned potential PET-MAD, 36 runs (107 to 161 atoms): 1 to 4,444 s each on 8 vCPUs (AMD EPYC, AMD EPYC 9755, Intel Xeon).", "search for forms and paths on the learned potential PET-MAD, 6 runs (159 to 161 atoms): 49 to 4,014 s each on 16 vCPUs (AMD EPYC, AMD EPYC 9755, Intel Xeon).", "r²SCAN relaxations of forms, paths and saddles in the DFT code, 91 runs (159 to 161 atoms): 173 to 9,309 s each on 16 vCPUs (AMD EPYC, AMD EPYC 9755, Intel Xeon, Intel Xeon 6975P-C, Intel Xeon Platinum 8259CL, Intel Xeon Platinum 8375C, Intel Xeon Platinum 8488C).", "r²SCAN single point, with a search for lower electronic states, in the DFT code, 7 runs (107 to 160 atoms): 23 to 37 s each on one H200.", "PBEsol stresses of the perfect crystal, for its lattice, in the DFT code (1 atoms): 4 s on 16 vCPUs (AMD EPYC).", "PBEsol single point, with a search for lower electronic states, in the DFT code, 5 runs (107 to 160 atoms): 18 to 27 s each on one H200.", "RPBE stresses of the perfect crystal, for its lattice, in the DFT code (1 atoms): 5 s on 16 vCPUs (AMD EPYC).", "RPBE single point, with a search for lower electronic states, in the DFT code, 5 runs (107 to 160 atoms): 18 to 30 s each on one H200.", "r²SCAN relaxations of forms, paths and saddles in the DFT code, 11 runs (159 atoms): 12 to 80 s each on one H100.", "force constants on the learned potential PET-MAD, from which DFT's optimiser starts, 9 runs (159 atoms): 47 to 81 s each on 8 vCPUs (AMD EPYC 9755).", "r²SCAN single point, with a search for lower electronic states, in the DFT code, 9 runs (159 to 161 atoms): 364 to 1,069 s each on 32 vCPUs (AMD EPYC 9755, Intel Xeon).", "r²SCAN single point, with a search for lower electronic states, in the DFT code, 11 runs (159 to 161 atoms): 37 to 68 s each on one H100.", "PBEsol single point, with a search for lower electronic states, in the DFT code, 9 runs (159 to 161 atoms): 26 to 37 s each on one H100.", "RPBE single point, with a search for lower electronic states, in the DFT code, 9 runs (159 to 161 atoms): 29 to 47 s each on one H100.", "r²SCAN single point, with a search for lower electronic states, in the DFT code, 2 runs (108 to 160 atoms): 371 to 796 s each on 16 vCPUs (AMD EPYC).", "PBEsol single point, with a search for lower electronic states, in the DFT code (160 atoms): 453 s on 16 vCPUs (AMD EPYC).", "RPBE single point, with a search for lower electronic states, in the DFT code (160 atoms): 482 s on 16 vCPUs (AMD EPYC).", "r²SCAN relaxations of forms, paths and saddles in the DFT code, 8 runs (107 to 108 atoms): 240 to 584 s each on 8 vCPUs (AMD EPYC, Intel Xeon).", "PBEsol single point, with a search for lower electronic states, in the DFT code (108 atoms): 311 s on 8 vCPUs (AMD EPYC).", "RPBE single point, with a search for lower electronic states, in the DFT code (108 atoms): 339 s on 8 vCPUs (AMD EPYC)."]}